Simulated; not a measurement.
{"material": "Pnma ZrGe(010) on C2/c Ta₂O₅(100)", "family": "metals on semiconductors and insulators", "design": {"substrate": "Ta2O5", "film": "ZrGe", "fit": 1}, "method": "One abrupt interface between two stoichiometric slabs in vacuum, at 0 K, with the film strained to the substrate. Indices are on the axes of each space group's standard setting. Each crystal was relaxed beforehand in r²SCAN+rVV10 in VASP. The learned potential PET-MAD ranked its faces and endings, and with D3 chose the arrangement, and but for magnetic metals and some other magnets set the film's thinning and inner displacements and each slab's far face, which DFT holds as they are. r²SCAN+rVV10 in our DFT code (PAW, 480 eV, dipole correction) relaxed up to 6 Å on each side of the interface, and the same atoms of each slab alone, for up to three pairs of endings. The values are those of the pair with the highest work of separation less the cost of its two cuts, which is the potential's less what the bare slabs gain in DFT. Band edges are those of the unstrained bulk crystals in HSE06, plus any spin–orbit shift from r²SCAN in VASP, lined up by the atoms' potentials in each slab's middle, and followed to the interface along any field there.", "check_against_measurements": {"summary": "The barriers were compared with published measurements on 249 pairs, whatever face was measured and with a pair's two barriers related by its measured gap, and were 0.45 eV off for electrons and 0.53 for holes (root mean square), with the largest misses on wide gaps. Their differences between two substrates under one metal beat predicting none, though for electrons only narrowly without the gaps of over 5 eV, but those between two metals on one substrate didn't: they were 0.44 eV off against 0.38, though 70% of those measured at 0.2 eV or more had the right sign. The works were compared with those of 62 pairs, mostly from liquid drops on ceramics or glass and then raised by 28% (the median by which the solid metals' calculated surface energies exceed their liquids' measured surface tensions), and were 0.76 J/m² too high on average, most of all on nitrides, SiC and diamond, and their differences were worse than predicting none (1.04 against 0.54 J/m²). The dipole is unchecked. Where two metals' barriers were calculated to differ by 0.65 eV or more, the measured difference was typically a third of that, so a ranking of metals is the calculation's, and may not hold in real contacts. The 25 electron barriers that were calculated at 0.6 eV or less, with 1.5 eV or more for holes, were 0.5 eV too low on average. About a fifth of the library was added after this comparison: most of its magnets, ordered alloys and semimetals, every crystal of over 24 atoms, and those with Pr, Nd or a noble gas. Eleven electron barriers with those metals, seven of them Cr's, were then 0.77 eV off, or 0.43 without Cr on BN, which was 2.2 eV too low. Three more were stopped unfinished.", "properties": {"electron barrier": {"bar": "missed, with an error in a change of substrate of 0.63 eV, against a bar of 0.40 and 1.31 for predicting no change", "least_change_taken_as_resolved": "0.65 eV"}, "hole barrier": {"bar": "missed, with an error in a change of substrate of 0.80 eV, against a bar of 0.40 and 1.71 for predicting no change", "least_change_taken_as_resolved": "0.8 eV"}}, "failed": {"a barrier's change between two metals on one substrate": "an error of 0.44 eV, against a bar of 0.40 and 0.38 for predicting no change", "work of separation": "an error in a change of 1.04 J/m², against a bar of 0.45 and 0.54 for predicting no change"}}, "known_limit": "Against measurements of liquid metals on crystals with a gap, this method's works of separation did worse than predicting no change. They are those of ideal, clean faces, and can be many times the measured ones, above all on diamond, SiC and nitrides. Our DFT code often warns that a k-mesh, which is shifted off Γ, lacks the crystal's symmetry. For 107 bulk crystals with that warning, the HSE06 gaps were within 0.1 eV of VASP's. Its effect on the slabs is untested.", "warnings": ["This is the B form of Ta₂O₅, which is made under pressure, and not the form of usual films.", "Nothing tests how far the two crystals would react in time, or whether this interface could be grown. Other faces, endings or oxygen contents can give very different values."], "caution": "Some of these results are doubtful; see the notes after them.", "substrate": {"formula": "Ta2O5", "space_group": "C2/c", "lattice_lengths_A": [12.798, 4.838, 5.511], "face": "(100)", "cells_in_the_ending": 1, "outer_planes_before_relaxing": "O₂, Ta₂ at 0.8 Å, O₂ at 1.2 Å, O₂ at 2.5 Å", "on_the_relaxed_bare_face": "each element's outermost atom lies at a depth of 0.0 Å for O and 0.9 Å for Ta", "hse06_gap_eV": 4.69, "r2scan_rvv10_gap_without_spin_orbit_coupling_eV": 3.68, "spin_orbit_coupling_included": true, "bare_ionisation_energy_eV": 8.86, "bare_electron_affinity_eV": 4.17}, "film": {"formula": "ZrGe", "space_group": "Pnma", "lattice_lengths_A": [7.081, 3.903, 5.399], "face": "(010)", "cells_in_the_ending": 1, "outer_planes_before_relaxing": "Zr₂Ge₂, Zr₂Ge₂ at 2.0 Å", "on_the_relaxed_bare_face": "each element's outermost atom lies at a depth of 0.0 Å for Ge and 0.3 Å for Zr", "note": "The lattice lengths are the unstrained crystal's, and the bare levels the strained film's.", "bare_work_function_eV": 3.62}, "fit": "2 cells of ZrGe(010) on 3 of Ta₂O₅(100), with [001] along [001], in 80.0 Å² and 174 atoms; the film is strained by +2.5% and +2.1% in the plane and −1.7% along its normal", "values": {"electron_barrier_eV": 0.35, "hole_barrier_eV": 4.33, "work_of_separation_J_per_m2": 1.29, "shortest_distance_across_A": 2.13, "interface_dipole_eV": -0.91}, "standard_errors": {"electron_barrier_eV": 0.2, "hole_barrier_eV": 0.2, "interface_dipole_eV": 0.2}, "definitions": {"electron_barrier_eV": "The substrate's conduction edge less the Fermi level.", "hole_barrier_eV": "The Fermi level less the substrate's valence edge.", "work_of_separation_J_per_m2": "The energy to part the interface into two relaxed slabs, with the film still strained.", "shortest_distance_across_A": "The shortest distance between an atom of the substrate and one of the film.", "interface_dipole_eV": "How far joining raises the film's levels against the substrate's, from where a common vacuum level puts them.", "standard_errors": "Rough allowances for tied endings, a field in a slab, charge in r²SCAN's bands or a semimetal's gap on the k-mesh. They aren't statistical, and leave out the method's own error."}, "search": ["the learned potential PET-MAD, with D3's dispersion, relaxed 32 placings of 2 pairs of endings, and has a work of separation of 1.59 J/m² for this one", "Ta₂O₅ ends, before relaxing and in one cell of its face, in O₂, Ta₂ at 0.8 Å, O₂ at 1.2 Å, O₂ at 2.5 Å", "ZrGe ends, before relaxing and in one cell of its face, in Zr₂Ge₂, Zr₂Ge₂ at 2.0 Å"], "other_endings": ["in the same DFT with ZrGe ending in ZrGe, Zr₂Ge₂ at 2.0 Å (the cut goes through a plane of Zr₂Ge₂, and leaves it partly filled, with ZrGe), which ranks 0.47 J/m² behind: electron barrier 0.32 eV, hole barrier 4.37 eV, dipole −0.65 eV and work of separation 0.97 J/m², with a bare work function of 3.84 eV for ZrGe and Zr–O nearest across (its joined cell's furthest atom, of O, moved 0.65 Å; less sure, for charge in r²SCAN's own bands)"], "bonding": "shortest distance across 2.13 Å (Zr–O, the film's atom first); contacts within 1.17 times their covalent radii and 0.7 Å of both atoms' shortest: Zr–O 10.0 per nm² at 2.13–2.76 Å, Ge–Ta 3.8 per nm² at 2.70–3.01 Å", "structure": {"cell_A": [[0.0, 5.511, 0.0], [-14.513, 0.0, 0.0], [0.0, 0.0, 43.2]], "symbols": "O O Ta Ta O O O O O O Ta Ta O O O O Ta Ta O O O O O O Ta Ta O O O O Ta Ta O O O O O O Ta Ta O O O O Ta Ta O O O O O O Ta Ta O O O O Ta Ta O O O O O O Ta Ta O O O O Ta Ta O O O O O O Ta Ta O O O O Ta Ta O O O O O O Ta Ta O O O O Ta Ta O O O O O O Ta Ta O O O O Ta Ta O O O O O O Ta Ta O O Zr Zr Ge Ge Zr Zr Ge Ge Zr Zr Ge Ge Zr Zr Ge Ge Zr Zr Ge Ge Zr Zr Ge Ge Zr Zr Ge Ge Zr Zr Ge Ge Zr Zr Ge Ge Zr Zr Ge Ge Zr Zr Ge Ge Zr Zr Ge Ge", "substrate_atoms": 126, "positions_from_the_learned_potential_A": [[-9.54, 5.14, 6.98], [-4.99, 2.39, 6.97], [-8.6, 3.65, 7.78], [-5.92, 0.89, 7.78], [-7.41, 2.12, 7.79], [-7.12, 4.88, 7.79], [-5.33, 0.99, 9.58], [-9.18, 3.74, 9.58], [-6.98, 2.86, 10.92], [-7.54, 0.11, 10.92], [-6.03, 1.34, 11.31], [-8.48, 4.09, 11.31], [-5.19, 5.05, 12.13], [-9.33, 2.29, 12.13], [-6.91, 1.22, 13.23], [-7.6, 3.98, 13.23], [-6.07, 4.94, 14.05], [-8.44, 2.19, 14.05], [-5.11, 3.41, 14.43], [-9.4, 0.66, 14.43], [-7.72, 2.55, 15.78], [-6.8, 5.3, 15.78], [-9.4, 4.44, 17.12], [-5.11, 1.68, 17.12], [-8.44, 2.91, 17.51], [-6.07, 0.15, 17.51], [-7.6, 1.12, 18.32], [-6.91, 3.88, 18.32], [-9.32, 2.82, 19.46], [-5.2, 0.06, 19.43], [-8.47, 0.96, 20.14], [-6.07, 3.71, 20.13], [-7.55, 4.96, 20.65], [-6.98, 2.21, 20.68], [-5.17, 4.14, 21.8], [-9.35, 1.41, 21.84], [-6.94, 0.58, 23.19], [-7.61, 3.41, 23.28], [-6.03, 4.42, 23.4], [-8.44, 1.68, 23.42], [-5.27, 2.85, 24.31], [-9.26, 0.11, 24.43], [-4.7, 5.14, 6.98], [-0.15, 2.39, 6.97], [-3.76, 3.65, 7.78], [-1.08, 0.89, 7.78], [-2.57, 2.12, 7.79], [-2.28, 4.88, 7.79], [-0.5, 0.99, 9.58], [-4.35, 3.74, 9.58], [-2.14, 2.86, 10.92], [-2.7, 0.11, 10.92], [-1.19, 1.34, 11.31], [-3.64, 4.09, 11.31], [-0.35, 5.05, 12.13], [-4.49, 2.29, 12.13], [-2.07, 1.22, 13.23], [-2.77, 3.98, 13.23], [-1.23, 4.94, 14.05], [-3.61, 2.19, 14.05], [-0.27, 3.41, 14.43], [-4.56, 0.66, 14.43], [-2.88, 2.55, 15.78], [-1.96, 5.3, 15.78], [-4.56, 4.44, 17.12], [-0.27, 1.68, 17.12], [-3.61, 2.91, 17.51], [-1.23, 0.15, 17.51], [-2.77, 1.12, 18.32], [-2.07, 3.88, 18.32], [-4.5, 2.78, 19.43], [-0.36, 0.05, 19.49], [-3.63, 0.98, 20.17], [-1.21, 3.76, 20.24], [-2.73, 4.97, 20.62], [-2.16, 2.23, 20.67], [-0.65, 4.26, 22.07], [-4.36, 1.27, 21.99], [-2.38, 0.5, 24.14], [-2.88, 3.2, 23.34], [-1.36, 4.23, 23.81], [-3.92, 1.66, 23.73], [-0.53, 2.57, 24.31], [-4.94, 0.03, 24.64], [-14.38, 5.14, 6.98], [-9.82, 2.39, 6.97], [-13.44, 3.65, 7.78], [-10.76, 0.89, 7.78], [-12.24, 2.12, 7.79], [-11.96, 4.88, 7.79], [-10.17, 0.99, 9.58], [-14.02, 3.74, 9.58], [-11.81, 2.86, 10.92], [-12.37, 0.11, 10.92], [-10.87, 1.34, 11.31], [-13.32, 4.09, 11.31], [-10.02, 5.05, 12.13], [-14.17, 2.29, 12.13], [-11.75, 1.22, 13.23], [-12.44, 3.98, 13.23], [-10.91, 4.94, 14.05], [-13.28, 2.19, 14.05], [-9.95, 3.41, 14.43], [-14.24, 0.66, 14.43], [-12.55, 2.55, 15.78], [-11.63, 5.3, 15.78], [-14.24, 4.44, 17.12], [-9.95, 1.68, 17.12], [-13.28, 2.91, 17.51], [-10.91, 0.15, 17.51], [-12.44, 1.12, 18.32], [-11.75, 3.88, 18.32], [-14.17, 2.8, 19.5], [-10.02, 0.02, 19.45], [-13.32, 1.0, 20.28], [-10.87, 3.75, 20.28], [-12.38, 4.97, 20.63], [-11.81, 2.23, 20.65], [-10.3, 4.15, 22.13], [-13.84, 1.24, 22.13], [-12.03, 0.15, 24.34], [-12.23, 3.01, 23.78], [-10.68, 4.26, 23.99], [-13.39, 1.58, 23.96], [-9.76, 2.56, 24.58], [-0.02, 5.37, 24.89], [-0.76, 3.91, 35.92], [-4.39, 2.32, 35.92], [-14.28, 1.18, 36.22], [-3.39, 5.04, 36.23], [-5.46, 5.2, 34.23], [-1.83, 1.02, 34.22], [-6.43, 2.58, 34.16], [-2.8, 3.65, 34.15], [-0.79, 3.78, 32.26], [-4.42, 2.45, 32.26], [-14.35, 0.89, 32.28], [-3.47, 5.34, 32.27], [-5.43, 5.22, 30.31], [-1.83, 1.0, 30.35], [-6.41, 2.6, 30.34], [-2.81, 3.62, 30.32], [-0.76, 3.71, 28.46], [-4.46, 2.45, 28.34], [-14.36, 0.86, 28.44], [-3.33, 5.39, 28.29], [-5.46, 5.16, 26.65], [-1.52, 0.95, 26.19], [-6.66, 2.31, 26.45], [-2.74, 3.65, 26.45], [-8.02, 3.91, 35.92], [-11.65, 2.32, 35.92], [-7.02, 1.18, 36.22], [-10.65, 5.04, 36.23], [-12.71, 5.2, 34.23], [-9.09, 1.02, 34.22], [-13.68, 2.58, 34.16], [-10.05, 3.65, 34.15], [-8.04, 3.78, 32.26], [-11.68, 2.45, 32.26], [-7.1, 0.89, 32.28], [-10.73, 5.34, 32.27], [-12.75, 5.2, 30.4], [-9.11, 1.05, 30.41], [-13.69, 2.58, 30.41], [-10.02, 3.68, 30.4], [-8.11, 3.77, 28.42], [-11.68, 2.46, 28.6], [-7.2, 0.88, 28.46], [-10.79, 5.4, 28.5], [-12.82, 5.21, 26.45], [-9.23, 1.02, 26.45], [-13.54, 2.45, 26.64], [-10.3, 3.81, 26.68]], "relaxed_positions_A": [[-9.54, 5.14, 6.98], [-4.99, 2.39, 6.97], [-8.6, 3.65, 7.78], [-5.92, 0.89, 7.78], [-7.41, 2.12, 7.79], [-7.12, 4.88, 7.79], [-5.33, 0.99, 9.58], [-9.18, 3.74, 9.58], [-6.98, 2.86, 10.92], [-7.54, 0.11, 10.92], [-6.03, 1.34, 11.31], [-8.48, 4.09, 11.31], [-5.19, 5.05, 12.13], [-9.33, 2.29, 12.13], [-6.91, 1.22, 13.23], [-7.6, 3.98, 13.23], [-6.07, 4.94, 14.05], [-8.44, 2.19, 14.05], [-5.11, 3.41, 14.43], [-9.4, 0.66, 14.43], [-7.72, 2.55, 15.78], [-6.8, 5.3, 15.78], [-9.4, 4.44, 17.12], [-5.11, 1.68, 17.12], [-8.44, 2.91, 17.51], [-6.07, 0.15, 17.51], [-7.6, 1.12, 18.32], [-6.91, 3.88, 18.32], [-9.31, 2.83, 19.43], [-5.2, 0.07, 19.41], [-8.49, 1.0, 20.17], [-6.05, 3.75, 20.15], [-7.54, 4.99, 20.64], [-6.97, 2.23, 20.66], [-5.17, 4.15, 21.81], [-9.32, 1.44, 21.85], [-6.95, 0.6, 23.18], [-7.62, 3.45, 23.33], [-6.01, 4.45, 23.43], [-8.42, 1.72, 23.45], [-5.27, 2.87, 24.33], [-9.27, 0.15, 24.39], [-4.7, 5.14, 6.98], [-0.15, 2.39, 6.97], [-3.76, 3.65, 7.78], [-1.08, 0.89, 7.78], [-2.57, 2.12, 7.79], [-2.28, 4.88, 7.79], [-0.5, 0.99, 9.58], [-4.35, 3.74, 9.58], [-2.14, 2.86, 10.92], [-2.7, 0.11, 10.92], [-1.19, 1.34, 11.31], [-3.64, 4.09, 11.31], [-0.35, 5.05, 12.13], [-4.49, 2.29, 12.13], [-2.07, 1.22, 13.23], [-2.77, 3.98, 13.23], [-1.23, 4.94, 14.05], [-3.61, 2.19, 14.05], [-0.27, 3.41, 14.43], [-4.56, 0.66, 14.43], [-2.88, 2.55, 15.78], [-1.96, 5.3, 15.78], [-4.56, 4.44, 17.12], [-0.27, 1.68, 17.12], [-3.61, 2.91, 17.51], [-1.23, 0.15, 17.51], [-2.77, 1.12, 18.32], [-2.07, 3.88, 18.32], [-4.5, 2.8, 19.41], [-0.35, 0.06, 19.46], [-3.64, 1.02, 20.23], [-1.18, 3.79, 20.27], [-2.72, 5.0, 20.6], [-2.16, 2.26, 20.66], [-0.62, 4.24, 22.06], [-4.35, 1.26, 22.02], [-2.35, 0.51, 24.1], [-2.88, 3.24, 23.32], [-1.34, 4.25, 23.82], [-3.89, 1.69, 23.78], [-0.52, 2.57, 24.27], [-4.92, 0.05, 24.62], [-14.38, 5.14, 6.98], [-9.82, 2.39, 6.97], [-13.44, 3.65, 7.78], [-10.76, 0.89, 7.78], [-12.24, 2.12, 7.79], [-11.96, 4.88, 7.79], [-10.17, 0.99, 9.58], [-14.02, 3.74, 9.58], [-11.81, 2.86, 10.92], [-12.37, 0.11, 10.92], [-10.87, 1.34, 11.31], [-13.32, 4.09, 11.31], [-10.02, 5.05, 12.13], [-14.17, 2.29, 12.13], [-11.75, 1.22, 13.23], [-12.44, 3.98, 13.23], [-10.91, 4.94, 14.05], [-13.28, 2.19, 14.05], [-9.95, 3.41, 14.43], [-14.24, 0.66, 14.43], [-12.55, 2.55, 15.78], [-11.63, 5.3, 15.78], [-14.24, 4.44, 17.12], [-9.95, 1.68, 17.12], [-13.28, 2.91, 17.51], [-10.91, 0.15, 17.51], [-12.44, 1.12, 18.32], [-11.75, 3.88, 18.32], [-14.17, 2.81, 19.48], [-10.02, 0.04, 19.43], [-13.32, 1.03, 20.31], [-10.85, 3.79, 20.33], [-12.36, 4.99, 20.63], [-11.82, 2.25, 20.65], [-10.27, 4.13, 22.13], [-13.86, 1.25, 22.12], [-12.02, 0.17, 24.35], [-12.24, 3.05, 23.76], [-10.64, 4.31, 24.05], [-13.37, 1.62, 23.96], [-9.79, 2.56, 24.58], [-0.02, 5.35, 24.89], [-0.76, 3.88, 35.92], [-4.39, 2.28, 35.92], [-14.27, 1.15, 36.22], [-3.38, 5.01, 36.22], [-5.45, 5.17, 34.22], [-1.83, 0.98, 34.22], [-6.42, 2.54, 34.15], [-2.79, 3.61, 34.15], [-0.78, 3.75, 32.26], [-4.42, 2.41, 32.26], [-14.35, 0.85, 32.27], [-3.47, 5.31, 32.27], [-5.42, 5.18, 30.29], [-1.84, 0.98, 30.34], [-6.42, 2.54, 30.32], [-2.82, 3.61, 30.32], [-0.78, 3.68, 28.47], [-4.46, 2.41, 28.32], [-14.37, 0.81, 28.44], [-3.33, 5.34, 28.32], [-5.41, 5.16, 26.65], [-1.58, 0.92, 26.21], [-6.66, 2.32, 26.43], [-2.71, 3.62, 26.43], [-8.02, 3.88, 35.92], [-11.65, 2.28, 35.92], [-7.02, 1.15, 36.22], [-10.64, 5.01, 36.22], [-12.71, 5.17, 34.22], [-9.09, 0.98, 34.22], [-13.68, 2.54, 34.15], [-10.05, 3.61, 34.15], [-8.04, 3.75, 32.26], [-11.67, 2.41, 32.26], [-7.09, 0.85, 32.27], [-10.73, 5.31, 32.27], [-12.75, 5.13, 30.39], [-9.1, 1.03, 30.39], [-13.7, 2.5, 30.39], [-10.04, 3.67, 30.38], [-8.08, 3.75, 28.42], [-11.68, 2.39, 28.58], [-7.18, 0.84, 28.41], [-10.8, 5.34, 28.48], [-12.84, 5.17, 26.43], [-9.26, 1.04, 26.48], [-13.55, 2.41, 26.64], [-10.28, 3.79, 26.68]], "largest_force_eV_per_A": 0.034}, "notes_on_the_results": {"warnings": ["The Fermi level has reached r²SCAN's own conduction band, whose carriers hold it back, so the barriers are less sure. The edges are read just behind the relaxed atoms."]}, "run_times": ["structure search with the learned potential PET-MAD and D3 (174 atoms): 349 s on 16 vCPUs (AMD EPYC).", "r²SCAN+rVV10 potentials and edges of a bulk crystal in our DFT code (14 atoms): 9 s on 16 vCPUs (Intel Xeon).", "HSE06 band edges of a bulk crystal in our DFT code (14 atoms): 10 s on 16 vCPUs (AMD EPYC).", "r²SCAN+rVV10 relaxation of a slab in our DFT code, 5 runs (48 to 174 atoms): 65 to 3,690 s each on 16 vCPUs (Intel Xeon).", "r²SCAN+rVV10 single point of a slab in our DFT code, 5 runs (48 to 174 atoms): 38 to 301 s each on 16 vCPUs (Intel Xeon)."]}